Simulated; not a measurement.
{"formula": "Y3Ni8Rh", "space_group": "R-3m", "property": "plasma frequency and Fermi velocity", "method": {"name": "r²SCAN", "program": "The DFT code and BoltzTraP2 26.3.1", "known_error": "In our tests on 28 metals, its plasma frequencies missed the measured ones by 13% in the median and were mostly too high, most of all in the magnets Fe and FeSn, at 1.7 and 2.6 times the measured."}, "notes": ["BoltzTraP2 interpolated the bands from 396 irreducible k-points. The sums over the Fermi surface are at 300 K, without spin–orbit coupling. The plasma frequency is Drude's, unscreened. All electrons are taken to have one mean free path λ, which isn't calculated. Correlations that make electrons heavier are left out.", "These are the figures of the magnetic order that is given, and can change much with that order."], "caution": "The crystal's structure or ground state is in some doubt; see the notes after the results.", "structure": {"cell": {"a": 4.923, "c": 24.822}, "sites": [["Y", "3a", 0, 0, 0], ["Y", "6c", 0, 0, 0.1375], ["Ni", "6c", 0, 0, 0.3335], ["Ni", "18h", 0.1654, 0.8346, 0.2547], ["Rh", "3b", 0, 0, 0.5]], "relaxed_in": "r²SCAN", "starting_structure": "a guess, made by putting other elements into another crystal's structure, and relaxing or resizing it with learned potentials"}, "values": {"plasma_frequency_eV": 2.87, "rms_fermi_velocity_1e5_m_per_s": 2.5, "resistivity_times_mean_free_path_1e-16_ohm_m2": 16.1, "lowest_plasma_frequency_eV": 2.54, "highest_plasma_frequency_eV": 3.02, "resistivity_times_mean_free_path_along_best_axis_1e-16_ohm_m2": 14.9, "resistivity_times_mean_free_path_along_worst_axis_1e-16_ohm_m2": 19.2, "spin_polarisation_of_current_percent": -3}, "ground_state": {"method": "r²SCAN", "program": "dft", "energy_above_hull_meV_per_atom": 5, "magnetic_order": "ferromagnetic", "kind_of_order_is_decided_in_this_method": false}, "notes_on_the_results": {"notes": ["The plasma frequency is 3.02 eV in the ab plane and 2.54 along c, with a root mean square of 2.87.", "The resistivity times λ is 14.9 × 10⁻¹⁶ Ω m² in the ab plane and 19.2 along c, with a harmonic mean of 16.1.", "The mean plasma frequency is 2.00 eV for the majority spin and 2.06 eV for the minority spin, which add in squares. In these sums the two spins have 0.26 and 0.47 states per eV and atom, with root-mean-square velocities of 2.93 and 2.23 × 10⁵ m/s. With one relaxation time, the current's spin polarisation is 3%, in favour of the minority spin.", "The remaining notes are on the crystal's structure and ground state.", "The magnetic order is undecided, since the lowest states are too close to rank with confidence. DFT often gives a metal weak moments that the real one lacks, so this one's may not be real."]}, "run_times": {"this_property": ["r²SCAN single point with band energies, 5 runs (12 atoms, 512 k-points, spin-polarised): from 19 s (bands at 58 k-points) to 59 s (bands at 320 k-points) on 16 vCPUs (AMD EPYC), summing to 3.1 min.", "BoltzTraP2, band interpolation and Boltzmann transport, 3 runs (12 atoms): from 6 s (19 bands, 396 irreducible k-points) to 10 s (18 bands, 132 irreducible k-points) on 4 vCPUs (AMD EPYC), summing to 26 s.", "Together these used 52 vCPU-minutes."]}}